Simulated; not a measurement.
{"series": "Adsorption of the disubstituted silanes, SiH2X2, on Si₀.₅Ge₀.₅(100), with OH on each dimer's Si and H on its Ge, on alternate sides of the row", "what_changes": "the group X", "about": "These values are gathered from the members' own records, and the series may have further members that aren't given here. A pair of members is compared in the methods that have both. The methods disagree on it if two put it in opposite orders, each by more than any stated margin, and it's otherwise too close to tell if one is within that margin. Signs are counted likewise. A percentage is null where the mean size is within the margin. Agreement between methods doesn't show that they're right.", "quantities": [{"quantity": "adsorption energy, in eV", "methods_and_checks": ["Plane-wave PAW DFT, with one adsorbate in a periodic slab's cell. A learned potential proposed the poses, r²SCAN+rVV10 relaxed the best, and the other functionals took its lowest structure, which they relaxed again on metals and left as it was elsewhere, so another form may be lower in them. Each value is for the lowest structure found in which the adsorbate stays whole, counted from the clean slab and the free adsorbate, and is negative for binding. A member that reacted in every start, or in effect in its lowest structure, is missing. Reactions weren't searched for and no barrier was calculated, so a member with no remark on a lower product may be only metastable too. Members can also differ in their cell, as each one's coverage shows, and unlike surfaces in their slab's thickness and in how fully they're ended."], "members": [{"member": "SiH2Cl2", "note": "0.8 per nm²; hydrogen-bonded; its class is unchecked against measurements", "r²SCAN+rVV10": -0.51, "rev-vdW-DF2": -0.47, "RPBE-D3": -0.45, "HSE06-D3": -0.62, "ωB97M-V": -0.57}, {"member": "SiH2I2", "note": "0.8 per nm²; hydrogen-bonded; the search also met a lower product of a reaction, at -0.73 eV in r²SCAN+rVV10; its class is unchecked against measurements", "r²SCAN+rVV10": -0.55, "rev-vdW-DF2": -0.52, "RPBE-D3": -0.52, "HSE06-D3": -0.73, "ωB97M-V": -0.61}, {"member": "SiH2(NEt2)2", "note": "0.4 per nm²; hydrogen-bonded; its class is unchecked against measurements", "r²SCAN+rVV10": -0.87, "rev-vdW-DF2": -0.79, "RPBE-D3": -0.81, "HSE06-D3": -0.92, "ωB97M-V": -0.9}, {"member": "SiH2(NHtBu)2", "note": "0.4 per nm²; hydrogen-bonded; its class is unchecked against measurements", "r²SCAN+rVV10": -1.05, "rev-vdW-DF2": -0.99, "RPBE-D3": -0.97, "HSE06-D3": -1.12, "ωB97M-V": -1.02}], "agreement": {"margin": 0.05, "all methods": {"on_each_member's_sign": {"agree": 4, "disagree": 0}, "on_each_pair's_order": {"agree": 5, "disagree": 0, "too_close_to_tell": 1}}, "rev-vdW-DF2 against r²SCAN+rVV10": {"on_each_member's_sign": {"agree": 4, "disagree": 0}, "on_each_pair's_order": {"agree": 5, "disagree": 0, "too_close_to_tell": 1}, "mean_difference": 0.0525, "mean_absolute_difference_as_percent_of_the_mean_size": 7.0, "mean_absolute_difference_in_changes_between_members_as_percent_of_their_mean_size": 8.8}, "RPBE-D3 against r²SCAN+rVV10": {"on_each_member's_sign": {"agree": 4, "disagree": 0}, "on_each_pair's_order": {"agree": 5, "disagree": 0, "too_close_to_tell": 1}, "mean_difference": 0.0575, "mean_absolute_difference_as_percent_of_the_mean_size": 7.7, "mean_absolute_difference_in_changes_between_members_as_percent_of_their_mean_size": 7.7}, "HSE06-D3 against r²SCAN+rVV10": {"on_each_member's_sign": {"agree": 4, "disagree": 0}, "on_each_pair's_order": {"agree": 5, "disagree": 0, "too_close_to_tell": 1}, "mean_difference": -0.103, "mean_absolute_difference_as_percent_of_the_mean_size": 13.8, "mean_absolute_difference_in_changes_between_members_as_percent_of_their_mean_size": 22.2}, "ωB97M-V against r²SCAN+rVV10": {"on_each_member's_sign": {"agree": 4, "disagree": 0}, "on_each_pair's_order": {"agree": 5, "disagree": 0, "too_close_to_tell": 1}, "mean_difference": -0.03, "mean_absolute_difference_as_percent_of_the_mean_size": 6.0, "mean_absolute_difference_in_changes_between_members_as_percent_of_their_mean_size": 15.5}}}]}